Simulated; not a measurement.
{"formula": "BaMnS3", "space_group": "C2/c", "property": "band gap", "method": {"name": "HSE06, without phonons or spin–orbit coupling", "program": "dft", "known_error": "In our tests on 44 magnetic insulators of 3d metals, HSE06 missed the measured gap, mostly an edge of absorption, by 0.7 eV on average, and was usually too wide."}, "notes": ["Whether the gap is direct is judged in the zone of the magnetic cell, which is twice as large as the crystal's primitive cell and folds its bands.", "HSE06 can hold up moments and open a false gap in a compound that is really a metal, as many with one d electron or a mixed valence are.", "The remaining notes are on the crystal's structure and ground state.", "r²SCAN can choose the wrong magnetic order, or give one to a crystal that really has none."], "values": {"band_gap_eV": 0.85, "gap_type": "direct", "least_direct_gap_eV": 0.85}, "structure": {"cell": {"a": 6.718, "b": 11.579, "c": 5.799, "beta": 95.7}, "sites": [["Ba", "4e", 0, 0.3317, 0.25], ["Mn", "4a", 0, 0, 0], ["S", "4e", 0, 0.8402, 0.25], ["S", "8f", 0.2393, 0.0787, 0.2778]], "relaxed_in": "r²SCAN", "starting_structure": "a guess, made by putting other elements into another crystal's structure, and relaxing or resizing it with learned potentials"}, "ground_state": {"method": "r²SCAN", "program": "dft", "energy_above_hull_meV_per_atom": 0, "band_gap_eV": 0.48, "magnetic_order": "antiferromagnetic"}, "notes_on_the_results": {"notes": ["The remaining notes are on the crystal's structure and ground state.", "The crystal's relaxation began in space group Cc with 10 atoms in the primitive cell, and ended within 0.03 Å of the higher symmetry of space group C2/c."]}, "run_times": {"this_property": ["HSE06 single point with band energies, 2 runs (20 atoms, 18 k-points, bands at 7 k-points, spin-polarised): 39 to 47 s each on 16 vCPUs (AMD EPYC).", "PBEsol+U single point, 6 runs (20 atoms, 6 k-points, spin-polarised): 8 to 10 s each on 4 vCPUs, summing to 56 s.", "PBEsol+U search for the lowest filling of the orbitals (20 atoms, 6 k-points, spin-polarised, light settings): 12 s on 4 vCPUs (Intel Xeon).", "Together these used 27 vCPU-minutes."]}}